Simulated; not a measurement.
{"reaction": "TaH3Cp2 + Cl → TaH2Cp2 + HCl", "what": "Abstraction in the gas: Cl takes H from Ta.", "abbreviations": {"Cp": "cyclopentadienyl, C5H5"}, "about": "One reaction of two uncharged molecules in the gas. The first is a precursor for atomic layer or chemical vapour deposition, a fragment of one or the product of its earlier exchanges, and the other a co-reactant, etchant, by-product or radical that it may meet. Such reactions run where doses overlap, and are only analogues of those on a surface. The reaction was listed by rule, so the same pair may react faster in another way, and its molecules may never have been made. Each is taken as a monomer, though some, such as BH3 and many of Al's, dimerise. Formulas show which atoms are joined, and no multiple bonds.", "method": {"program": "PySCF 2.15.1, in Gaussian basis sets with density fitting. Elements beyond Kr have scalar-relativistic core potentials, and lighter ones no relativity.", "search": "The learned potential OrbMol-v2 searched each molecule's shapes, conformers and spins. It sought the path from random guesses with the bonds half made, and by drawing the free molecules together, and followed each saddle down on both sides. Isomers of one complex are taken to interconvert freely.", "structures": "The lowest few forms of each molecule and the lowest path's saddles were relaxed in ωB97X-D3(BJ), in def2-TZVP with def2-SVP on C and H. So were that path's intermediates, and the reactants' complex and the deepest one where the potential binds them by over 34 kJ/mol, in one whole spin. That functional also gave the harmonic vibrations (by finite differences), the dipoles, the Mayer bond orders and the Hirshfeld charges, whose free atoms are spherical, spin-restricted Hartree–Fock ones.", "energies": "Single points on those structures in def2-TZVPD, with no counterpoise correction. ωB97M-V is the main method, and each molecule has the spin that is lowest in it. Open shells are unrestricted, and so is a singlet saddle, pair's complex or molecule with a partly filled d shell, where ωB97X-D3(BJ) finds that lower. Those states were tested for stability only in that functional, from which the others start. The d⁰ molecules of Cr, Ru and Os were tested too, unless a doubt says otherwise, but are taken as open shells only where all four functionals prefer that by 8 kJ/mol or more, since exact exchange favours it. Other singlet molecules are restricted and untested. r²SCAN has no exact exchange, and usually puts barriers too low. Spin–orbit coupling is left out, but for the levels of free O, OH and halogen atoms, which are from separate first-order PBE0 runs in our DFT code.", "thermal_terms": "Ideal gases at 1 bar, of rigid rotors with unscaled harmonic vibrations, each in one conformer. The entropy of modes under about 100 cm⁻¹ is damped by Grimme's formula. All the methods share these terms.", "rates": "Transition-state theory from the free reactants over each saddle, with Eckart's tunnelling. That is in series with their meeting, as hard spheres 5 Å across, and with the products' parting, by detailed balance with such a meeting (or for a single product, with its falling apart at kT/h). They're forward rates, in the limit of high pressure, with any complex in a steady state. An error of 10 kJ/mol changes one eightfold at 300 °C. The shared entropies' error can be tenfold too, and isn't in the spread."}, "known_errors": ["Against measurements on small molecules, ωB97M-V missed three of our five marks. Its reaction enthalpies are off by 7 kJ/mol on average (8%) in 27 cases with no transition metal, which passed, and by 20 (24%) in 14 with one, which missed. Its 16 rates of abstraction are off threefold on average, which passed. Its 12 other rates are off twentyfold, and their changes between like cases by 106%, which missed. The worst are its only two of transition metals: Ti(NMe2)4 with NH3 is ten million times too slow, for no known reason, and Fe(CO)4 with H2, which changes spin, 20,000 times too fast. Its 20 activation energies are off by 7 kJ/mol (42%), which missed. In that order CCSD(T), which lacks that Ti case, is off by 6%, 16%, elevenfold, eightfold and 21%. Four more cases have no calculated rate. Nearly all the rates are of silanes and germanes, and none is of Mo, W, Ru, Rh or Ir, nor of an exchange between centres, a silylation, an addition to an oxo or a transfer of O.", "In 47 random cases with a rate, most of them small, a separate search from other random starts gave one over ten times higher in 1 (2%), by 300,000 times, and over ten times lower in 2.", "DFT refines only the potential's lowest saddle for a stage, unless that fails. "], "molecules": {"TaH3Cp2": {"spin": "singlet", "reacting_bonds": ["Ta–H 1.77 Å, order 0.92"], "charges_e": ["Ta +0.25"], "dipole_D": 2.84, "symmetry_number": 2}, "Cl": {"spin": "doublet", "dipole_D": 0.0, "symmetry_number": 1}, "TaH2Cp2": {"spin": "doublet", "charges_e": ["Ta +0.26"], "dipole_D": 2.57, "symmetry_number": 2}, "HCl": {"spin": "singlet", "reacting_bonds": ["Cl–H 1.28 Å, order 0.99"], "charges_e": ["Cl -0.13"], "dipole_D": 1.26, "symmetry_number": 1}}, "reaction_enthalpy_at_298_K_kJ_mol": {"ωB97M-V": -172.2, "PW6B95-D3(BJ)": -165.6, "PBE0-D3(BJ)": -167.5, "r²SCAN-D4": -168.0, "range": "6.6 kJ/mol, 4% of their mean size", "signs": "agree"}, "of_which_zero_point_kJ_mol": -8.0, "reaction_entropy_at_298_K_J_mol_K": 29.4, "ωB97M-V_reaction_free_energy_at_1_bar_kJ_mol": {"100 °C": -183.0, "200 °C": -185.9, "300 °C": -188.7, "400 °C": -191.4}, "paths": [{"whole_spin": "doublet", "tries": 88, "path": "The lowest found. A lower one may exist.", "stages": [{"no_barrier": "On the potential the free reactants can fall together into the products' complex with no barrier. ωB97X-D3(BJ) single points at 17 places on that approach, from +6 to -191 kJ/mol over those molecules in their lowest spins, show none over 4 kJ/mol, though one between two of them wouldn't show, and that functional and basis tend to bind more than ωB97M-V does."}], "lowest_complexes_found": [{"what": "the products' complex", "enthalpy_over_the_free_reactants_at_298_K_kJ_mol": {"ωB97M-V": -202.7, "PW6B95-D3(BJ)": -197.7, "PBE0-D3(BJ)": -205.9, "r²SCAN-D4": -205.2, "range": "8.2 kJ/mol, 4% of their mean size", "signs": "agree"}, "entropy_at_298_K_J_mol_K": -98.7, "parting": ["Ta–H 2.73 Å, order 0.08"], "forming": ["Cl–H 1.33 Å, order 0.83"], "charge_on_the_first_reactants_atoms_e": 0.2, "spin_on_them": 0.99}, {"what": "the reactants' complex", "enthalpy_over_the_free_reactants_at_298_K_kJ_mol": {"ωB97M-V": -25.6, "PW6B95-D3(BJ)": -37.8, "PBE0-D3(BJ)": -40.0, "r²SCAN-D4": -52.1, "range": "26.5 kJ/mol, 68% of their mean size", "signs": "agree"}, "entropy_at_298_K_J_mol_K": -103.8, "parting": ["Ta–H 1.75 Å, order 0.89"], "forming": ["Cl–H 5.14 Å, order 0.00"], "other_bonds_between_the_two": ["C–Cl 2.54 Å, order 0.25"], "charge_on_the_first_reactants_atoms_e": 0.15, "spin_on_them": 0.27}]}], "rates": {"no_saddle": "The methods enter only by the reaction's free energy, so their agreement says nothing of the rate's error.", "°C": [100, 200, 300, 400], "log10_rate_constant_cm3_per_molecule_and_s": {"hard spheres": [-9.4, -9.4, -9.3, -9.3]}, "ωB97M-V_log10_chance_per_collision": [0.0, 0.0, 0.0, 0.0], "ωB97M-V_limited_at_300_°C_by": "the reactants' meeting, so this is only a ceiling, and the need to line up can make the real rate far lower"}, "doubts": ["An open 5d shell has strong spin–orbit coupling, which is left out, and can move these energies by tens of kJ/mol."], "run_times": ["search over shapes, conformers and spins, with the learned potential OrbMol-v2, 3 runs (2 to 24 atoms): 10 to 188 s each on 4 vCPUs (AMD EPYC).", "ωB97X-D3(BJ) relaxations and vibrations, and single points in four functionals, in PySCF, 2 runs (23 to 24 atoms): 2,384 to 2,804 s each on 8 vCPUs (AMD EPYC).", "ωB97X-D3(BJ) relaxations and vibrations, and single points in four functionals, in PySCF, 2 runs (1 to 2 atoms): 4 to 8 s each on 4 vCPUs (AMD EPYC).", "search for a reaction's path, with the learned potential OrbMol-v2 (25 atoms): 477 s on 16 vCPUs (Intel Xeon).", "ωB97X-D3(BJ) single points along a path, in PySCF (25 atoms): 2,664 s on 8 vCPUs (Intel Xeon).", "ωB97X-D3(BJ) relaxation of a complex, its vibrations, and single points in four functionals, in PySCF, 2 runs (25 atoms): 5,908 to 5,937 s each on 8 vCPUs (AMD EPYC, Intel Xeon)."]}